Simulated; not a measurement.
{"formula": "K8TiAs4", "space_group": "Fd-3m", "property": "lattice thermal conductivity", "of": {"temperature_K": 300}, "method": {"name": "the phonons' Boltzmann equation with three-phonon, four-phonon and isotope scattering, and wave-like tunnelling between branches, on forces from r²SCAN+rVV10", "program": "The DFT code, phono3py 4.13 and FourPhonon 1.3, with our own scripts for the force constants", "known_error": "In our test of r²SCAN near 300 K on 44 crystals that are bonded in three dimensions, it lay typically 13% above single crystals' measured values and 50% above polycrystals', and one in ten was off by a factor of 2."}, "notes": ["The crystal is taken as perfectly ordered, and any mixing of its elements on one kind of site, as in a solid solution, would usually lower the conductivity, and greatly if their masses differ widely.", "The conductivity is a mean over directions, for the perfect lattice as it is at 0 K, whether or not that survives to this temperature.", "The force constants were fitted to the forces in 30 randomly displaced supercells, with Born charges found by perturbation theory with r²SCAN.", "The strongest bonds set the cubic forces' share, which says little of a loosely held atom.", "The carriers' medians are weighted by the heat that each mode carries, and that of the free path needn't be the product of the other two. These medians follow whichever modes still carry the heat, so more scattering can raise them.", "Branches are counted from the lowest at each wavevector.", "The phonons' mesh has 343 wavevectors, and a listed mode's share of the heat is that of all its equivalent wavevectors together. The modes nearest Γ also stand for the longer waves that the mesh misses, so their shares, and those of the lowest frequencies, depend on the mesh.", "Tunnelling between branches is in the conductivity, and is left out of the shares of the heat and of the medians.", "An element's sites are numbered in the order in which the structure lists them.", "Wavevectors q are in the reciprocal axes of the conventional cell."], "caution": "The crystal's structure or ground state is in some doubt; see the notes after the results.", "structure": {"origin_choice": 2, "cell": {"a": 15.202}, "sites": [["K", "16c", 0, 0, 0], ["K", "48f", 0.4029, 0.125, 0.125], ["Ti", "8a", 0.125, 0.125, 0.125], ["As", "32e", 0.222, 0.222, 0.222]], "relaxed_in": "r²SCAN+rVV10", "starting_structure": "a guess, made by putting other elements into another crystal's structure, and relaxing or resizing it with learned potentials"}, "values": {"conductivity_W_per_m_K": 1.1, "isotopically_pure_conductivity_W_per_m_K": 1.1, "conductivity_in_100_nm_grains_W_per_m_K": 0.88, "frequency_below_which_heat_is_carried_in_100_nm_grains_cm-1": {"50%": 36, "90%": 105}, "percent_of_heat_by_the_lowest_three_branches_in_100_nm_grains": 62, "lattice_thermal_diffusivity_mm2_per_s": 0.91, "isochoric_heat_capacity_MJ_per_m3_K": 1.19, "heat_carriers": {"median_free_path_nm": 18, "median_speed_km_per_s": 1.9, "median_lifetime_ps": 8.1, "percent_of_heat_capacity_that_carries_half_the_heat": 0.88}, "frequency_below_which_heat_is_carried_cm-1": {"50%": 31, "90%": 97}, "percent_of_heat_by_frequency_cm-1": {"0 to 20": 22, "20 to 40": 43, "40 to 60": 11, "60 to 80": 8, "80 to 100": 7, "100 to 120": 5, "over 120": 4}, "percent_of_heat_by_branch": {"1": 23, "2": 24, "3": 23, "4": 2, "5": 2, "6": 3, "7 to 78": 23}, "modes_that_carry_the_most_heat": [{"branch": 3, "at": "q = (1/7, 1/7, 1/7)", "equivalent_wavevectors": 8, "frequency_cm-1": 20, "speed_km_per_s": 3.7, "lifetime_ps": 22, "percent_of_heat": 6.9}, {"branch": 1, "at": "q = (1/7, 1/7, 1/7)", "equivalent_wavevectors": 8, "frequency_cm-1": 10, "speed_km_per_s": 1.9, "lifetime_ps": 65, "percent_of_heat": 5.3}, {"branch": 2, "at": "q = (1/7, 1/7, 1/7)", "equivalent_wavevectors": 8, "frequency_cm-1": 10, "speed_km_per_s": 1.9, "lifetime_ps": 65, "percent_of_heat": 5.3}, {"branch": 3, "at": "q = (2/7, 0, 0)", "equivalent_wavevectors": 6, "frequency_cm-1": 21, "speed_km_per_s": 3.3, "lifetime_ps": 26, "percent_of_heat": 4.7}, {"branch": 3, "at": "q = (3/7, 1/7, 1/7)", "equivalent_wavevectors": 24, "frequency_cm-1": 36, "speed_km_per_s": 3.1, "lifetime_ps": 7.7, "percent_of_heat": 3.6}, {"branch": 1, "at": "q = (3/7, 1/7, 1/7)", "equivalent_wavevectors": 24, "frequency_cm-1": 21, "speed_km_per_s": 2.2, "lifetime_ps": 15, "percent_of_heat": 3.5}, {"branch": 1, "at": "q = (2/7, 2/7, 0)", "equivalent_wavevectors": 12, "frequency_cm-1": 16, "speed_km_per_s": 1.8, "lifetime_ps": 32, "percent_of_heat": 2.9}, {"branch": 2, "at": "q = (3/7, 1/7, 1/7)", "equivalent_wavevectors": 24, "frequency_cm-1": 21, "speed_km_per_s": 1.9, "lifetime_ps": 15, "percent_of_heat": 2.7}], "heat_capacity_weighted_anharmonic_linewidth_percent_of_frequency": 2.0, "cubic_forces_at_classical_thermal_displacements_percent_of_harmonic": 23, "four_phonon_percent_of_heat_carrying_phonons_scattering": 9, "tunnelling_percent_of_conductivity": 22}, "ground_state": {"method": "r²SCAN+rVV10", "program": "dft", "energy_above_hull_meV_per_atom": 0, "magnetic_order": "none"}, "notes_on_the_results": {"notes": ["The conductivity would be 9% higher without four-phonon scattering, and unchanged in the relaxation-time approximation.", "Our own correction for the longest sound waves, which phono3py's mesh samples poorly, gives 11% of the conductivity.", "The grains' walls are taken to scatter every phonon. The conductivity in grains includes 0.24 W/(m K) of tunnelling, which was calculated again with the walls' scattering added to the modes' widths.", "Tunnelling isn't calculated again for the mean values without four-phonon scattering and with one isotope of each element, but is held at 0.24 W/(m K).", "By the fitted force constants, the lowest optical mode at Γ is 63 cm⁻¹, with 77% of its kinetic energy on K (77% on K2) and 23% on As; and the lowest mode of the waves that double the cell, at L, is 28 cm⁻¹, moving the atoms mostly across the wavevector, with 49% of its kinetic energy on As and 43% on K (30% on K2 and 13% on K1). Under 40 cm⁻¹ the fit can be off by tens of cm⁻¹, and can hide a weak instability. A mode can be low because its atoms are heavy, so these shares needn't show which atom is held most loosely.", "A separate calculation of its harmonic spectrum, by frozen waves, found no imaginary mode at its own wavevectors.", "The remaining notes are on the crystal's structure and ground state.", "At its size, the gap in r²SCAN+rVV10 is typically 20 to 40% too narrow, by our tests, and can be under half the real one."]}, "run_times": {"this_property": ["Drawing of randomly displaced supercells: 1 s on 4 vCPUs (AMD EPYC).", "r²SCAN+rVV10 single point, 34 runs: from 14 s (78 atoms, 4 k-points) to 3.8 min (130 atoms, 2×2×2 k-mesh) on 16 vCPUs, summing to 41 min.", "r²SCAN DFPT permittivity and Born charges with their ground state (26 atoms, 4×4×4 k-mesh, further k-points of its own for the field's response): 59 s on 16 vCPUs (Intel Xeon).", "phono3py and FourPhonon, phonon Boltzmann transport with three-phonon scattering and randomly sampled four-phonon processes, after a fit of force constants to given forces (26 atoms, 343 three-phonon q-points): 1.8 min on 16 vCPUs (AMD EPYC).", "Together these used 12 vCPU-hours."]}}